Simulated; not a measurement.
{"material": "P-3m1 NiTe₂(0001) on P6₃/mmc WS₂(0001)", "family": "metals on semiconductors and insulators", "design": {"substrate": "WS2", "film": "NiTe2", "fit": 1}, "method": "One abrupt interface between two stoichiometric slabs in vacuum, at 0 K, with the film strained to the substrate. Indices are on the axes of each space group's standard setting. Each crystal was relaxed beforehand in r²SCAN+rVV10 in VASP. The learned potential PET-MAD ranked its faces and endings, and with D3 chose the arrangement, and but for magnetic metals and some other magnets set the film's thinning and inner displacements and each slab's far face, which DFT holds as they are. r²SCAN+rVV10 in our DFT code (PAW, 480 eV, dipole correction) relaxed up to 6 Å on each side of the interface, and the same atoms of each slab alone, for up to three pairs of endings. The values are those of the pair with the highest work of separation less the cost of its two cuts, which is the potential's less what the bare slabs gain in DFT. Band edges are those of the unstrained bulk crystals in HSE06, plus any spin–orbit shift from r²SCAN in VASP, lined up by the atoms' potentials in each slab's middle, and followed to the interface along any field there.", "check_against_measurements": {"summary": "The barriers were compared with published measurements on 249 pairs, whatever face was measured and with a pair's two barriers related by its measured gap, and were 0.45 eV off for electrons and 0.53 for holes (root mean square), with the largest misses on wide gaps. Their differences between two substrates under one metal beat predicting none, though for electrons only narrowly without the gaps of over 5 eV, but those between two metals on one substrate didn't: they were 0.44 eV off against 0.38, though 70% of those measured at 0.2 eV or more had the right sign. The works were compared with those of 62 pairs, mostly from liquid drops on ceramics or glass and then raised by 28% (the median by which the solid metals' calculated surface energies exceed their liquids' measured surface tensions), and were 0.76 J/m² too high on average, most of all on nitrides, SiC and diamond, and their differences were worse than predicting none (1.04 against 0.54 J/m²). The dipole is unchecked. Where two metals' barriers were calculated to differ by 0.65 eV or more, the measured difference was typically a third of that, so a ranking of metals is the calculation's, and may not hold in real contacts. The 25 electron barriers that were calculated at 0.6 eV or less, with 1.5 eV or more for holes, were 0.5 eV too low on average. About a fifth of the library was added after this comparison: most of its magnets, ordered alloys and semimetals, every crystal of over 24 atoms, and those with Pr, Nd or a noble gas. Eleven electron barriers with those metals, seven of them Cr's, were then 0.77 eV off, or 0.43 without Cr on BN, which was 2.2 eV too low. Three more were stopped unfinished.", "properties": {"electron barrier": {"bar": "missed, with an error in a change of substrate of 0.63 eV, against a bar of 0.40 and 1.31 for predicting no change", "least_change_taken_as_resolved": "0.65 eV"}, "hole barrier": {"bar": "missed, with an error in a change of substrate of 0.80 eV, against a bar of 0.40 and 1.71 for predicting no change", "least_change_taken_as_resolved": "0.8 eV"}}, "failed": {"a barrier's change between two metals on one substrate": "an error of 0.44 eV, against a bar of 0.40 and 0.38 for predicting no change", "work of separation": "an error in a change of 1.04 J/m², against a bar of 0.45 and 0.54 for predicting no change"}}, "known_limit": "Against measurements of liquid metals on crystals with a gap, this method's works of separation did worse than predicting no change. They are those of ideal, clean faces, and can be many times the measured ones, above all on diamond, SiC and nitrides.", "warnings": ["Nothing tests how far the two crystals would react in time, or whether this interface could be grown. Other faces, endings or oxygen contents can give very different values."], "substrate": {"formula": "WS2", "space_group": "P6_3/mmc", "lattice_lengths_A": [3.167, 3.167, 12.419], "face": "(0001)", "cells_in_the_ending": 1, "outer_planes_before_relaxing": "S, W at 1.6 Å", "on_the_relaxed_bare_face": "each element's outermost atom lies at a depth of 0.0 Å for S and 1.6 Å for W", "hse06_gap_eV": 1.5, "r2scan_rvv10_gap_without_spin_orbit_coupling_eV": 1.11, "spin_orbit_coupling_included": true, "bare_ionisation_energy_eV": 5.46, "bare_electron_affinity_eV": 3.95}, "film": {"formula": "NiTe2", "space_group": "P-3m1", "lattice_lengths_A": [3.849, 3.849, 5.288], "face": "(0001)", "cells_in_the_ending": 1, "outer_planes_before_relaxing": "Te, Ni at 1.3 Å, Te at 2.6 Å", "on_the_relaxed_bare_face": "each element's outermost atom lies at a depth of 0.0 Å for Te and 1.4 Å for Ni", "note": "The lattice lengths are the unstrained crystal's, and the bare levels the strained film's.", "bare_work_function_eV": 4.66}, "fit": "3 cells of NiTe₂(0001) on 4 of WS₂(0001), with [01-10] along [11-20], in 34.8 Å² and 75 atoms; the film is strained by −5.0% and −5.0% in the plane and +8.3% along its normal", "values": {"electron_barrier_eV": 0.76, "hole_barrier_eV": 0.74, "work_of_separation_J_per_m2": 0.32, "shortest_distance_across_A": 3.6, "interface_dipole_eV": -0.06}, "standard_errors": {}, "definitions": {"electron_barrier_eV": "The substrate's conduction edge less the Fermi level.", "hole_barrier_eV": "The Fermi level less the substrate's valence edge.", "work_of_separation_J_per_m2": "The energy to part the interface into two relaxed slabs, with the film still strained.", "shortest_distance_across_A": "The shortest distance between an atom of the substrate and one of the film.", "interface_dipole_eV": "How far joining raises the film's levels against the substrate's, from where a common vacuum level puts them."}, "search": ["the learned potential PET-MAD, with D3's dispersion, relaxed 32 placings, and has a work of separation of 0.38 J/m² for this one", "WS₂ ends, before relaxing and in one cell of its face, in S, W at 1.6 Å", "NiTe₂ ends, before relaxing and in one cell of its face, in Te, Ni at 1.3 Å, Te at 2.6 Å"], "other_endings": [], "bonding": "shortest distance across 3.60 Å (Te–S, the film's atom first); contacts within 1.17 times their covalent radii and 0.7 Å of both atoms' shortest: none", "structure": {"cell_A": [[6.335, 0.0, 0.0], [-3.167, 5.486, 0.0], [0.0, 0.0, 53.76]], "symbols": "S W S S W S S W S S W S S W S S W S S W S S W S S W S S W S S W S S W S S W S S W S S W S S W S Te Ni Te Te Ni Te Te Ni Te Te Ni Te Te Ni Te Te Ni Te Te Ni Te Te Ni Te Te Ni Te", "substrate_atoms": 48, "positions_from_the_learned_potential_A": [[1.58, 0.91, 7.2], [-0.0, 1.83, 8.76], [1.58, 0.91, 10.32], [-0.0, 1.83, 13.38], [1.58, 0.91, 14.94], [-0.0, 1.83, 16.5], [1.58, 0.91, 19.58], [-0.0, 1.83, 21.15], [1.58, 0.91, 22.71], [0.0, 1.83, 25.76], [1.59, 0.92, 27.32], [0.01, 1.83, 28.88], [0.0, 3.66, 7.2], [-1.58, 4.57, 8.76], [0.0, 3.66, 10.32], [-1.58, 4.57, 13.38], [-0.0, 3.66, 14.94], [-1.58, 4.57, 16.5], [-0.0, 3.66, 19.58], [-1.58, 4.57, 21.15], [-0.0, 3.66, 22.71], [-1.59, 4.57, 25.76], [-0.0, 3.66, 27.32], [-1.59, 4.57, 28.88], [4.75, 0.91, 7.2], [3.17, 1.83, 8.76], [4.75, 0.91, 10.32], [3.17, 1.83, 13.38], [4.75, 0.91, 14.94], [3.17, 1.83, 16.5], [4.75, 0.91, 19.58], [3.17, 1.83, 21.15], [4.75, 0.91, 22.71], [3.17, 1.83, 25.76], [4.75, 0.92, 27.32], [3.16, 1.83, 28.89], [3.17, 3.66, 7.2], [1.58, 4.57, 8.76], [3.17, 3.66, 10.32], [1.58, 4.57, 13.38], [3.17, 3.66, 14.94], [1.58, 4.57, 16.5], [3.17, 3.66, 19.58], [1.58, 4.57, 21.15], [3.17, 3.66, 22.71], [1.58, 4.58, 25.76], [3.16, 3.66, 27.32], [1.58, 4.59, 28.88], [0.92, 1.77, 46.56], [3.03, 1.77, 45.11], [-1.2, 5.43, 43.71], [0.92, 1.77, 40.8], [3.03, 1.77, 39.38], [-1.19, 5.43, 37.96], [0.9, 1.77, 35.04], [3.03, 1.77, 33.67], [-1.18, 5.46, 32.21], [4.08, 3.6, 46.56], [-0.14, 3.6, 45.11], [5.14, 1.77, 43.71], [4.08, 3.6, 40.8], [-0.14, 3.6, 39.38], [5.14, 1.77, 37.96], [4.09, 3.61, 35.04], [-0.14, 3.6, 33.63], [5.11, 1.77, 32.2], [0.92, 5.43, 46.56], [3.03, 5.43, 45.11], [1.97, 3.6, 43.71], [0.92, 5.43, 40.8], [3.03, 5.43, 39.38], [1.97, 3.6, 37.96], [0.92, 5.42, 35.04], [3.03, 5.43, 33.62], [1.98, 3.57, 32.2]], "relaxed_positions_A": [[1.58, 0.91, 7.2], [-0.0, 1.83, 8.76], [1.58, 0.91, 10.32], [0.0, 1.83, 13.38], [1.58, 0.91, 14.94], [0.0, 1.83, 16.5], [1.58, 0.91, 19.58], [0.0, 1.83, 21.15], [1.58, 0.91, 22.71], [0.0, 1.83, 25.76], [1.58, 0.92, 27.32], [0.01, 1.83, 28.88], [0.0, 3.66, 7.2], [-1.58, 4.57, 8.76], [0.0, 3.66, 10.32], [-1.58, 4.57, 13.38], [0.0, 3.66, 14.94], [-1.58, 4.57, 16.5], [0.0, 3.66, 19.58], [-1.58, 4.57, 21.15], [0.0, 3.66, 22.71], [-1.59, 4.57, 25.75], [-0.0, 3.66, 27.32], [-1.59, 4.57, 28.88], [4.75, 0.91, 7.2], [3.17, 1.83, 8.76], [4.75, 0.91, 10.32], [3.17, 1.83, 13.38], [4.75, 0.91, 14.94], [3.17, 1.83, 16.5], [4.75, 0.91, 19.58], [3.17, 1.83, 21.15], [4.75, 0.91, 22.71], [3.17, 1.83, 25.76], [4.75, 0.92, 27.32], [3.16, 1.83, 28.89], [3.17, 3.66, 7.2], [1.58, 4.57, 8.76], [3.17, 3.66, 10.32], [1.58, 4.57, 13.38], [3.17, 3.66, 14.94], [1.58, 4.57, 16.5], [3.17, 3.66, 19.58], [1.58, 4.57, 21.15], [3.17, 3.66, 22.71], [1.58, 4.58, 25.75], [3.16, 3.66, 27.32], [1.58, 4.59, 28.88], [0.88, 1.71, 46.64], [3.0, 1.71, 45.19], [-1.23, 5.37, 43.79], [0.89, 1.72, 40.88], [3.0, 1.72, 39.46], [-1.23, 5.37, 38.05], [0.91, 1.77, 35.14], [3.04, 1.78, 33.78], [-1.17, 5.47, 32.34], [4.05, 3.54, 46.64], [-0.17, 3.54, 45.19], [5.11, 1.71, 43.79], [4.05, 3.54, 40.88], [-0.17, 3.54, 39.46], [5.11, 1.72, 38.05], [4.09, 3.61, 35.14], [-0.13, 3.61, 33.74], [5.12, 1.79, 32.33], [0.88, 5.37, 46.64], [3.0, 5.37, 45.19], [1.94, 3.54, 43.79], [0.89, 5.37, 40.88], [3.0, 5.37, 39.46], [1.94, 3.54, 38.05], [0.92, 5.42, 35.14], [3.03, 5.44, 33.74], [2.0, 3.59, 32.33]], "largest_force_eV_per_A": 0.019}, "run_times": ["structure search with the learned potential PET-MAD and D3 (75 atoms): 126 s on 16 vCPUs (Intel Xeon).", "r²SCAN+rVV10 potentials and edges of a bulk crystal in our DFT code (6 atoms): 7 s on 16 vCPUs (AMD EPYC).", "HSE06 band edges of a bulk crystal in our DFT code (6 atoms): 10 s on 16 vCPUs (AMD EPYC).", "r²SCAN+rVV10 relaxation of a slab in our DFT code, 3 runs (27 to 75 atoms): 23 to 317 s each on 16 vCPUs (AMD EPYC, Intel Xeon).", "r²SCAN+rVV10 single point of a slab in our DFT code, 3 runs (27 to 75 atoms): 38 to 145 s each on 16 vCPUs (AMD EPYC, Intel Xeon)."]}